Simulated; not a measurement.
{"material": "F-43m InAs(110) on Pm-3m RbCaF₃(110)", "family": "junctions of semiconductors and insulators", "design": {"substrate": "RbCaF3", "film": "InAs", "fit": 1}, "method": "One abrupt interface between two stoichiometric slabs in vacuum, at 0 K, with the film strained to the substrate. Indices are on the axes of each space group's standard setting. Each crystal was relaxed beforehand in r²SCAN+rVV10 in VASP. The learned potential PET-MAD ranked its faces and endings, and with D3 chose the arrangement, and but for magnetic metals and some other magnets set the film's thinning and inner displacements and each slab's far face, which DFT holds as they are. r²SCAN+rVV10 in our DFT code (PAW, 480 eV, dipole correction) relaxed up to 6 Å on each side of the interface, and the same atoms of each slab alone, for up to three pairs of endings. The values are those of the pair with the highest work of separation less the cost of its two cuts, which is the potential's less what the bare slabs gain in DFT. Band edges are those of the unstrained bulk crystals in HSE06, plus any spin–orbit shift from r²SCAN in VASP, lined up by the atoms' potentials in each slab's middle, and followed to the interface along any field there.", "check_against_measurements": {"summary": "The valence offsets were compared with published measurements on 103 pairs, whatever face was measured, and the conduction offsets on 40, many of them derived from measured gaps. They were 0.91 and 0.93 eV off (root mean square). Half of the valence offsets were within 0.38 eV, but 19 missed by over 1 eV, and the worst by 3.9 eV. Sorted afterwards, those with a face that is said to be made neutral by a partly filled plane, or with a warning of a field, did no better than predicting no change, and those with a gap of over 6 eV were about 1.2 eV off. The work and the dipole are unchecked. About a fifth of the library was added after this comparison: most of its magnets, ordered alloys and semimetals, every crystal of over 24 atoms, and those with Pr, Nd or a noble gas.", "properties": {"valence offset": {"bar": "missed, with a mean error in a change of 0.92 eV, against a bar of 0.35 and 1.76 for predicting no change", "least_change_taken_as_resolved": "0.95 eV"}, "conduction offset": {"bar": "missed, with a mean error in a change of 0.70 eV, against a bar of 0.35 and 1.42 for predicting no change", "least_change_taken_as_resolved": "0.95 eV"}}}, "known_limit": "Our DFT code often warns that a k-mesh, which is shifted off Γ, lacks the crystal's symmetry. For 107 bulk crystals with that warning, the HSE06 gaps were within 0.1 eV of VASP's. Its effect on the slabs is untested.", "warnings": ["Nothing tests how far the two crystals would react in time, or whether this interface could be grown. Other faces, endings or oxygen contents can give very different values."], "caution": "Some of these results are doubtful; see the notes after them.", "substrate": {"formula": "RbCaF3", "space_group": "Pm-3m", "lattice_lengths_A": [4.438, 4.438, 4.438], "face": "(110)", "cells_in_the_ending": 1, "outer_planes_before_relaxing": "F, RbCaF at 1.6 Å (the cut goes through a plane of F₂, and leaves it partly filled, with F)", "on_the_relaxed_bare_face": "each element's outermost atom lies at a depth of 0.0 Å for F, 1.0 Å for Ca and 1.1 Å for Rb", "hse06_gap_eV": 8.72, "r2scan_rvv10_gap_without_spin_orbit_coupling_eV": 7.38, "spin_orbit_coupling_included": true, "bare_ionisation_energy_eV": 9.55, "bare_electron_affinity_eV": 0.83}, "film": {"formula": "InAs", "space_group": "F-43m", "lattice_lengths_A": [6.088, 6.088, 6.088], "face": "(110)", "cells_in_the_ending": 1, "outer_planes_before_relaxing": "InAs, InAs at 2.2 Å", "on_the_relaxed_bare_face": "each element's outermost atom lies at a depth of 0.0 Å for As and 0.7 Å for In", "note": "The lattice lengths are the unstrained crystal's, and the bare levels the strained film's.", "hse06_gap_eV": 0.29, "r2scan_rvv10_gap_without_spin_orbit_coupling_eV": 0.12, "spin_orbit_coupling_included": true, "bare_ionisation_energy_eV": 5.21, "bare_electron_affinity_eV": 4.92}, "fit": "1 cell of InAs(110) on 1 of RbCaF₃(110), with [1-10] along [001], in 27.8 Å² and 52 atoms; the film is strained by +3.1% and +3.1% in the plane and −2.1% along its normal", "values": {"valence_offset_eV": 5.38, "conduction_offset_eV": -3.05, "work_of_separation_J_per_m2": 0.78, "shortest_distance_across_A": 2.19, "interface_dipole_eV": 1.04, "alignment": "straddling (type I), with the lower conduction edge in InAs and the higher valence edge in InAs"}, "standard_errors": {}, "definitions": {"valence_offset_eV": "The film's valence edge less the substrate's.", "conduction_offset_eV": "The film's conduction edge less the substrate's.", "work_of_separation_J_per_m2": "The energy to part the interface into two relaxed slabs, with the film still strained.", "shortest_distance_across_A": "The shortest distance between an atom of the substrate and one of the film.", "interface_dipole_eV": "How far joining raises the film's levels against the substrate's, from where a common vacuum level puts them."}, "search": ["the learned potential PET-MAD, with D3's dispersion, relaxed 32 placings, and has a work of separation of 0.81 J/m² for this one", "RbCaF₃ ends, before relaxing and in one cell of its face, in F, RbCaF at 1.6 Å (the cut goes through a plane of F₂, and leaves it partly filled, with F)", "InAs ends, before relaxing and in one cell of its face, in InAs, InAs at 2.2 Å"], "other_endings": [], "bonding": "shortest distance across 2.19 Å (In–F, the film's atom first); contacts within 1.17 times their covalent radii and 0.7 Å of both atoms' shortest: In–F 3.6 per nm² at 2.19 Å, As–Rb 3.6 per nm² at 3.40 Å", "structure": {"cell_A": [[4.438, 0.0, 0.0], [0.0, 6.276, 0.0], [0.0, 0.0, 53.76]], "symbols": "F Rb Ca F F F Rb Ca F F F Rb Ca F F F Rb Ca F F F Rb Ca F F F Rb Ca F F In As In As In As In As In As In As In As In As In As In As In As", "substrate_atoms": 30, "positions_from_the_learned_potential_A": [[2.22, 1.98, 6.53], [0.0, 3.1, 7.64], [2.22, 0.09, 7.56], [0.0, 6.0, 7.43], [2.22, 4.56, 8.92], [2.21, 1.3, 9.37], [0.0, 6.25, 10.75], [2.22, 3.12, 10.66], [0.0, 3.17, 10.68], [2.22, 1.57, 12.25], [2.22, 4.71, 12.25], [0.0, 3.14, 13.82], [2.22, 0.0, 13.82], [0.0, 0.0, 13.82], [2.22, 4.71, 15.39], [2.22, 1.57, 15.39], [0.0, 0.0, 16.95], [2.22, 3.14, 16.95], [0.0, 3.14, 16.95], [2.22, 1.57, 18.52], [2.22, 4.71, 18.52], [0.03, 3.14, 20.04], [2.22, 6.27, 20.08], [0.0, 0.02, 20.06], [2.25, 4.55, 21.54], [2.2, 1.37, 21.88], [4.38, 6.06, 22.88], [2.25, 3.13, 23.27], [0.03, 3.2, 22.91], [2.0, 5.03, 24.49], [1.63, 0.19, 46.52], [3.85, 1.45, 47.23], [3.86, 2.89, 44.99], [1.63, 4.4, 44.9], [1.64, 6.05, 42.78], [3.85, 1.31, 42.83], [3.85, 2.9, 40.71], [1.63, 4.42, 40.71], [1.63, 6.04, 38.6], [3.85, 1.28, 38.6], [3.85, 2.9, 36.49], [1.63, 4.42, 36.49], [1.63, 6.04, 34.38], [3.85, 1.28, 34.38], [3.85, 2.9, 32.28], [1.63, 4.42, 32.28], [1.64, 6.04, 30.19], [3.86, 1.29, 30.17], [3.87, 2.88, 28.03], [1.64, 4.39, 28.1], [1.71, 6.25, 26.26], [3.88, 1.43, 25.83]], "relaxed_positions_A": [[2.22, 1.98, 6.53], [0.0, 3.1, 7.64], [2.22, 0.09, 7.56], [0.0, 6.0, 7.43], [2.22, 4.56, 8.92], [2.21, 1.3, 9.37], [0.0, 6.25, 10.75], [2.22, 3.12, 10.66], [0.0, 3.17, 10.68], [2.22, 1.57, 12.25], [2.22, 4.71, 12.25], [0.0, 3.14, 13.82], [2.22, 0.0, 13.82], [0.0, 0.0, 13.82], [2.22, 4.71, 15.39], [2.22, 1.57, 15.39], [0.0, 0.0, 16.95], [2.22, 3.14, 16.95], [0.0, 3.14, 16.95], [2.22, 1.57, 18.52], [2.22, 4.71, 18.52], [0.01, 3.14, 20.05], [2.21, 6.27, 20.08], [-0.01, 0.02, 20.02], [2.23, 4.54, 21.52], [2.18, 1.39, 21.85], [4.37, 6.06, 22.87], [2.22, 3.13, 23.27], [0.0, 3.21, 22.88], [2.0, 5.04, 24.45], [1.66, 0.18, 46.52], [3.88, 1.44, 47.23], [3.89, 2.89, 45.0], [1.67, 4.39, 44.91], [1.67, 6.04, 42.79], [3.89, 1.31, 42.84], [3.89, 2.89, 40.71], [1.67, 4.42, 40.71], [1.67, 6.03, 38.61], [3.88, 1.28, 38.61], [3.89, 2.89, 36.5], [1.67, 4.42, 36.5], [1.67, 6.03, 34.39], [3.88, 1.28, 34.39], [3.89, 2.89, 32.28], [1.67, 4.42, 32.28], [1.67, 6.04, 30.19], [3.89, 1.29, 30.16], [3.89, 2.88, 28.01], [1.67, 4.4, 28.09], [1.75, 6.27, 26.25], [3.93, 1.44, 25.8]], "largest_force_eV_per_A": 0.06}, "notes_on_the_results": {"warnings": ["RbCaF₃'s bare levels, and so the dipole, are those of its partly filled plane, and may be far from a real surface's. So may the line-up, where the crystals hardly bond.", "r²SCAN all but closes InAs's gap, so its edges are less sure."]}, "run_times": ["structure search with the learned potential PET-MAD and D3 (52 atoms): 159 s on 16 vCPUs (AMD EPYC).", "r²SCAN+rVV10 potentials and edges of a bulk crystal in our DFT code, 2 runs (2 to 5 atoms): 3 to 4 s each on 16 vCPUs (AMD EPYC).", "HSE06 band edges of a bulk crystal in our DFT code, 2 runs (2 to 5 atoms): 6 to 7 s each on 16 vCPUs (AMD EPYC, Intel Xeon).", "r²SCAN+rVV10 relaxation of a slab in our DFT code, 3 runs (22 to 52 atoms): 48 to 100 s each on 16 vCPUs (AMD EPYC, Intel Xeon).", "r²SCAN+rVV10 single point of a slab in our DFT code, 3 runs (22 to 52 atoms): 12 to 53 s each on 16 vCPUs (AMD EPYC, Intel Xeon)."]}